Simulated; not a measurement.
{"reaction": "Al(CH3CH(CH3)O)(CH3)2 + cyclo[OSiH2OSiH2OSiH2OSiH2] → Al(OSiH2OSiH2OSiH2OSiH2CH3)(CH3CH(CH3)O)(CH3)", "site": "cyclo[OSiH2OSiH2OSiH2OSiH2] stands for a siloxane ring of four Si. The surface is silica.", "what": "Exchange, which opens the ring. It breaks Al–C and Si–O, and makes Al–O and Si–C.", "abbreviations": {"CH3CH(CH3)O": "isopropoxide"}, "about": "In area-selective deposition, unwanted growth often starts at a few sites or flaws of the surface that should stay bare. This is one first reaction at such a site, of a precursor, a fragment of one, an inhibitor, a co-reactant or a by-product. The second reactant is a small molecule that stands for one site of a surface, and its other groups only cap the bonds that would go on into the solid. It's free in the gas, so it lacks the solid's stiffness, crowding and neighbouring sites, and a cap that bends round and binds can set a value or a trend. Each molecule is taken as a monomer, though some dimerise, as many of Al's do. The entropies and rates are those of two free molecules, so they don't give a chance of sticking to a surface. The reaction was listed by rule, so the same pair may react faster in another way, and its molecules may never have been made. A complex may be held by a cap, and needn't be the lowest. Formulas show which atoms were joined at the start, and no multiple bonds.", "method": {"program": "PySCF 2.15.1, in Gaussian basis sets with density fitting. Elements beyond Kr have scalar-relativistic core potentials, and lighter ones no relativity.", "search": "The learned potential OrbMol-v2 searched each molecule's shapes, conformers and spins. It sought the path from random guesses with the bonds half made, and by drawing the free molecules together, and followed each saddle down on both sides. Isomers of one complex are taken to interconvert freely.", "structures": "The lowest few forms of each molecule and the lowest path's saddles were relaxed in ωB97X-D3(BJ), in def2-TZVP with def2-SVP on C and H. So were that path's intermediates, and the reactants' complex and the deepest one where the potential binds them by over 34 kJ/mol, in one whole spin. That functional also gave the harmonic vibrations (by finite differences), the dipoles, the Mayer bond orders and the Hirshfeld charges, whose free atoms are spherical, spin-restricted Hartree–Fock ones.", "energies": "Single points on those structures in def2-TZVPD, with no counterpoise correction. ωB97M-V is the main method, and each molecule has the spin that is lowest in it. Open shells are unrestricted, and so is a singlet saddle, pair's complex or molecule with a partly filled d shell, where ωB97X-D3(BJ) finds that lower. Those states were tested for stability only in that functional, from which the others start. The d⁰ molecules of Cr, Ru and Os were tested too, unless a doubt says otherwise, but are taken as open shells only where all four functionals prefer that by 8 kJ/mol or more, since exact exchange favours it. Other singlet molecules are restricted and untested. r²SCAN has no exact exchange, and usually puts barriers too low. Spin–orbit coupling is left out, but for the levels of free O, OH and halogen atoms, which are from separate first-order PBE0 runs in our DFT code.", "thermal_terms": "Ideal gases at 1 bar, of rigid rotors with unscaled harmonic vibrations, each in one conformer. The entropy of modes under about 100 cm⁻¹ is damped by Grimme's formula. All the methods share these terms.", "rates": "Transition-state theory from the free reactants over each saddle, with Eckart's tunnelling. That is in series with their meeting, as hard spheres 5 Å across, and with the products' parting, by detailed balance with such a meeting (or for a single product, with its falling apart at kT/h). They're forward rates, in the limit of high pressure, with any complex in a steady state. An error of 10 kJ/mol changes one eightfold at 300 °C. The shared entropies' error can be tenfold too, and isn't in the spread."}, "known_errors": ["Against measurements on small molecules, ωB97M-V missed three of our five marks. Its reaction enthalpies are off by 7 kJ/mol on average (8%) in 27 cases with no transition metal, which passed, and by 20 (24%) in 14 with one, which missed. Its 16 rates of abstraction are off threefold on average, which passed. Its 12 other rates are off twentyfold, and their changes between like cases by 106%, which missed. The worst are its only two of transition metals: Ti(NMe2)4 with NH3 is ten million times too slow, for no known reason, and Fe(CO)4 with H2, which changes spin, 20,000 times too fast. Its 20 activation energies are off by 7 kJ/mol (42%), which missed. In that order CCSD(T), which lacks that Ti case, is off by 6%, 16%, elevenfold, eightfold and 21%. Four more cases have no calculated rate. Nearly all the rates are of silanes and germanes, and none is of Mo, W, Ru, Rh or Ir, nor of an exchange between centres, a silylation, an addition to an oxo or a transfer of O.", "In 47 random cases with a rate, most of them small, a separate search from other random starts gave one over ten times higher in 1 (2%), by 300,000 times, and over ten times lower in 2.", "DFT refines only the potential's lowest saddle for a stage, unless that fails. ", "No site's model was checked against a measurement on a surface. So a small difference between two sites may be chance."], "molecules": {"Al(CH3CH(CH3)O)(CH3)2": {"spin": "singlet", "reacting_bonds": ["Al–C 1.95 Å, order 1.08"], "charges_e": ["Al +0.61"], "dipole_D": 0.99, "symmetry_number": 1}, "cyclo[OSiH2OSiH2OSiH2OSiH2]": {"spin": "singlet", "reacting_bonds": ["Si–O 1.63 Å, order 1.12"], "charges_e": ["Si +0.50"], "dipole_D": 0.0, "symmetry_number": 4}, "Al(OSiH2OSiH2OSiH2OSiH2CH3)(CH3CH(CH3)O)(CH3)": {"spin": "singlet", "reacting_bonds": ["Al–O 1.73 Å, order 1.03", "Si–C 1.85 Å, order 1.16"], "charges_e": ["Al +0.52", "Si +0.45"], "dipole_D": 1.91, "symmetry_number": 1}}, "the_parted_bond_in_the_product": "Al–C 4.18 Å, order 0.00", "reaction_enthalpy_at_298_K_kJ_mol": {"ωB97M-V": -141.4, "PW6B95-D3(BJ)": -144.5, "PBE0-D3(BJ)": -140.5, "r²SCAN-D4": -140.0, "range": "4.5 kJ/mol, 3% of their mean size", "signs": "agree"}, "of_which_zero_point_kJ_mol": 11.2, "reaction_entropy_at_298_K_J_mol_K": -228.0, "ωB97M-V_reaction_free_energy_at_1_bar_kJ_mol": {"100 °C": -56.7, "200 °C": -34.8, "300 °C": -13.3, "400 °C": 7.9}, "paths": [{"whole_spin": "singlet", "tries": 208, "path": "The lowest found. A lower one may exist.", "stages": [{"saddle_between": "the reactants' complex and the product, by descents on the potential, whose saddle is like this one", "imaginary_mode_cm-1": "158i", "enthalpy_over_the_free_reactants_at_298_K_kJ_mol": {"ωB97M-V": 16.2, "PW6B95-D3(BJ)": 4.5, "PBE0-D3(BJ)": 12.9, "r²SCAN-D4": 14.2, "range": "11.7 kJ/mol, 98% of their mean size", "signs": "agree"}, "of_which_zero_point_kJ_mol": 11.0, "entropy_at_298_K_J_mol_K": -251.1, "parting": ["Al–C 2.11 Å, order 0.57", "Si–O 1.89 Å, order 0.59"], "forming": ["Al–O 1.80 Å, order 0.73", "Si–C 2.14 Å, order 0.67"], "other_bonds_between_the_two": ["Al–Si 2.64 Å, order 0.19"], "charge_on_the_first_reactants_atoms_e": 0.16, "structure_Å": "Al 0.00 0.00 0.00; C 0.89 -0.96 1.65; H 0.87 0.10 1.99; H 1.90 -1.20 1.28; H 0.77 -1.49 2.61; C 0.15 1.93 0.05; H -0.28 2.38 -0.86; H -0.36 2.36 0.92; H 1.21 2.26 0.10; C 1.69 0.30 -2.94; H 0.77 0.69 -3.39; H 2.04 1.03 -2.19; H 2.46 0.23 -3.72; C 1.44 -1.05 -2.29; H 1.12 -1.76 -3.07; C 2.69 -1.61 -1.61; H 3.49 -1.79 -2.35; H 2.47 -2.56 -1.11; H 3.08 -0.89 -0.87; O 0.37 -0.98 -1.36; O -1.58 -2.96 -2.84; Si -2.25 -1.51 -3.15; H -1.26 -0.59 -3.75; H -3.38 -1.73 -4.09; O -2.88 -0.82 -1.80; Si -3.03 -0.76 -0.19; H -3.85 -1.85 0.36; H -3.60 0.57 0.14; O -1.53 -0.78 0.54; Si -0.60 -2.36 1.03; H -1.31 -2.56 2.31; H 0.57 -3.28 1.00; O -1.47 -3.15 -0.17; Si -1.04 -3.85 -1.58; H -1.70 -5.17 -1.67; H 0.43 -4.00 -1.67"}], "lowest_complexes_found": [{"what": "the reactants' complex", "enthalpy_over_the_free_reactants_at_298_K_kJ_mol": {"ωB97M-V": -98.1, "PW6B95-D3(BJ)": -101.0, "PBE0-D3(BJ)": -99.1, "r²SCAN-D4": -95.4, "range": "5.6 kJ/mol, 6% of their mean size", "signs": "agree"}, "entropy_at_298_K_J_mol_K": -217.6, "parting": ["Al–C 1.95 Å, order 1.15", "Si–O 1.67 Å, order 0.98"], "forming": ["Al–O 1.89 Å, order 0.55", "Si–C 3.92 Å, order 0.00"], "other_bonds_between_the_two": ["O–Si 1.91 Å, order 0.56"], "charge_on_the_first_reactants_atoms_e": 0.06}]}], "rates": {"°C": [100, 200, 300, 400], "log10_rate_constant_cm3_per_molecule_and_s": {"ωB97M-V": [-21.7, -20.8, -20.2, -19.8], "PW6B95-D3(BJ)": [-20.0, -19.5, -19.2, -18.9], "PBE0-D3(BJ)": [-21.2, -20.5, -19.9, -19.5], "r²SCAN-D4": [-21.4, -20.6, -20.1, -19.6], "range": [1.7, 1.3, 1.0, 0.9]}, "ωB97M-V_log10_chance_per_collision": [-12.1, -11.3, -10.8, -10.3], "ωB97M-V_limited_at_300_°C_by": "a saddle", "ωB97M-V_tunnelling_factor_at_the_highest_saddle": [1.0, 1.0, 1.0, 1.0]}, "doubts": ["Some of these results are doubtful; see the notes after them."], "notes_on_the_results": {"doubts": ["In the product the new group has bent back and binds the metal again (Al–O 1.92 Å, order 0.53), which lowers its enthalpy and entropy. A surface may not allow that, unless it's by a neighbouring group of the site itself."]}, "run_times": ["search over shapes, conformers and spins, with the learned potential OrbMol-v2, 2 runs (16 to 20 atoms): 26 to 70 s each on 4 vCPUs (AMD EPYC, Intel Xeon).", "ωB97X-D3(BJ) relaxations and vibrations, and single points in four functionals, in PySCF (20 atoms): 726 s on 8 vCPUs (AMD EPYC).", "ωB97X-D3(BJ) relaxations and vibrations, and single points in four functionals, in PySCF (16 atoms): 630 s on 16 vCPUs (AMD EPYC).", "search over shapes, conformers and spins, with the learned potential OrbMol-v2 (36 atoms): 516 s on 16 vCPUs (AMD EPYC).", "ωB97X-D3(BJ) relaxations and vibrations, and single points in four functionals, in PySCF (36 atoms): 7,710 s on 32 vCPUs (AMD EPYC).", "search for a reaction's path, with the learned potential OrbMol-v2, 2 runs (36 atoms): 1,934 to 2,125 s each on 16 vCPUs (AMD EPYC).", "ωB97X-D3(BJ) saddle search and vibrations, and single points in four functionals, in PySCF (36 atoms): 5,249 s on 32 vCPUs (AMD EPYC).", "ωB97X-D3(BJ) relaxation of a complex, its vibrations, and single points in four functionals, in PySCF (36 atoms): 8,228 s on 32 vCPUs (Intel Xeon)."]}